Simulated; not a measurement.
{"material": "Pm-3m PrHg(100) on Pnma GeS(001)", "family": "metals on semiconductors and insulators", "design": {"substrate": "GeS", "film": "PrHg", "fit": 1}, "method": "One abrupt interface between two stoichiometric slabs in vacuum, at 0 K, with the film strained to the substrate. Indices are on the axes of each space group's standard setting. Each crystal was relaxed beforehand in r²SCAN+rVV10 in VASP. The learned potential PET-MAD ranked its faces and endings, and with D3 chose the arrangement, and but for magnetic metals and some other magnets set the film's thinning and inner displacements and each slab's far face, which DFT holds as they are. r²SCAN+rVV10 in our DFT code (PAW, 480 eV, dipole correction) relaxed up to 6 Å on each side of the interface, and the same atoms of each slab alone, for up to three pairs of endings. The values are those of the pair with the highest work of separation less the cost of its two cuts, which is the potential's less what the bare slabs gain in DFT. Band edges are those of the unstrained bulk crystals in HSE06, plus any spin–orbit shift from r²SCAN in VASP, lined up by the atoms' potentials in each slab's middle, and followed to the interface along any field there.", "check_against_measurements": {"summary": "The barriers were compared with published measurements on 249 pairs, whatever face was measured and with a pair's two barriers related by its measured gap, and were 0.45 eV off for electrons and 0.53 for holes (root mean square), with the largest misses on wide gaps. Their differences between two substrates under one metal beat predicting none, though for electrons only narrowly without the gaps of over 5 eV, but those between two metals on one substrate didn't: they were 0.44 eV off against 0.38, though 70% of those measured at 0.2 eV or more had the right sign. The works were compared with those of 62 pairs, mostly from liquid drops on ceramics or glass and then raised by 28% (the median by which the solid metals' calculated surface energies exceed their liquids' measured surface tensions), and were 0.76 J/m² too high on average, most of all on nitrides, SiC and diamond, and their differences were worse than predicting none (1.04 against 0.54 J/m²). The dipole is unchecked. Where two metals' barriers were calculated to differ by 0.65 eV or more, the measured difference was typically a third of that, so a ranking of metals is the calculation's, and may not hold in real contacts. The 25 electron barriers that were calculated at 0.6 eV or less, with 1.5 eV or more for holes, were 0.5 eV too low on average. About a fifth of the library was added after this comparison: most of its magnets, ordered alloys and semimetals, every crystal of over 24 atoms, and those with Pr, Nd or a noble gas. Eleven electron barriers with those metals, seven of them Cr's, were then 0.77 eV off, or 0.43 without Cr on BN, which was 2.2 eV too low. Three more were stopped unfinished.", "properties": {"electron barrier": {"bar": "missed, with an error in a change of substrate of 0.63 eV, against a bar of 0.40 and 1.31 for predicting no change", "least_change_taken_as_resolved": "0.65 eV"}, "hole barrier": {"bar": "missed, with an error in a change of substrate of 0.80 eV, against a bar of 0.40 and 1.71 for predicting no change", "least_change_taken_as_resolved": "0.8 eV"}}, "failed": {"a barrier's change between two metals on one substrate": "an error of 0.44 eV, against a bar of 0.40 and 0.38 for predicting no change", "work of separation": "an error in a change of 1.04 J/m², against a bar of 0.45 and 0.54 for predicting no change"}}, "known_limit": "Against measurements of liquid metals on crystals with a gap, this method's works of separation did worse than predicting no change. They are those of ideal, clean faces, and can be many times the measured ones, above all on diamond, SiC and nitrides.", "warnings": ["The 4f electrons of Pr are held in the core, as for a trivalent atom, by pslibrary's PAW files with an added f projector that was set by agreement with VASP.", "Nothing tests how far the two crystals would react in time, or whether this interface could be grown. Other faces, endings or oxygen contents can give very different values."], "caution": "Some of these results are doubtful; see the notes after them.", "substrate": {"formula": "GeS", "space_group": "Pnma", "lattice_lengths_A": [10.519, 3.602, 4.409], "face": "(001)", "cells_in_the_ending": 1, "outer_planes_before_relaxing": "Ge, S₂ at 1.6 Å, Ge at 2.2 Å", "on_the_relaxed_bare_face": "each element's outermost atom lies at a depth of 0.0 Å for Ge and 1.2 Å for S", "hse06_gap_eV": 1.69, "r2scan_rvv10_gap_without_spin_orbit_coupling_eV": 1.3, "spin_orbit_coupling_included": true, "bare_ionisation_energy_eV": 5.12, "bare_electron_affinity_eV": 3.43}, "film": {"formula": "PrHg", "space_group": "Pm-3m", "lattice_lengths_A": [3.825, 3.825, 3.825], "face": "(100)", "cells_in_the_ending": 1, "outer_planes_before_relaxing": "Pr, Hg at 1.9 Å", "on_the_relaxed_bare_face": "each element's outermost atom lies at a depth of 0.0 Å for Pr and 1.8 Å for Hg", "note": "The lattice lengths are the unstrained crystal's, and the bare levels the strained film's.", "bare_work_function_eV": 3.18}, "fit": "8 cells of PrHg(100) on 3 of GeS(001), with [01-1] along [100], in 113.7 Å² and 184 atoms; the film is strained by −0.1% and −2.8% in the plane and +2.5% along its normal", "values": {"electron_barrier_eV": 0.82, "hole_barrier_eV": 0.87, "work_of_separation_J_per_m2": 2.01, "shortest_distance_across_A": 2.79, "interface_dipole_eV": -1.07}, "standard_errors": {}, "definitions": {"electron_barrier_eV": "The substrate's conduction edge less the Fermi level.", "hole_barrier_eV": "The Fermi level less the substrate's valence edge.", "work_of_separation_J_per_m2": "The energy to part the interface into two relaxed slabs, with the film still strained.", "shortest_distance_across_A": "The shortest distance between an atom of the substrate and one of the film.", "interface_dipole_eV": "How far joining raises the film's levels against the substrate's, from where a common vacuum level puts them."}, "search": ["the learned potential PET-MAD, with D3's dispersion, relaxed 32 placings of 2 pairs of endings, and has a work of separation of 1.96 J/m² for this one", "GeS ends, before relaxing and in one cell of its face, in Ge, S₂ at 1.6 Å, Ge at 2.2 Å", "PrHg ends, before relaxing and in one cell of its face, in Pr, Hg at 1.9 Å", "the potential has no spin, and was given La in place of Pr"], "other_endings": ["in the same DFT with PrHg ending in Hg, Pr at 1.9 Å, which ranks 1.22 J/m² behind: electron barrier 0.72 eV, hole barrier 0.97 eV, dipole −0.04 eV and work of separation 0.80 J/m², with a bare work function of 4.11 eV for PrHg and Hg–Ge nearest across (its joined cell's furthest atom, of Ge, moved 2.14 Å; less sure, for a rearranged joined cell and the start of a reaction or of mixing)"], "bonding": "shortest distance across 2.79 Å (Pr–S, the film's atom first); contacts within 1.17 times their covalent radii and 0.7 Å of both atoms' shortest: Pr–S 10.6 per nm² at 2.79–3.24 Å, Pr–Ge 11.4 per nm² at 2.79–3.50 Å, Hg–Ge 0.9 per nm² at 2.81 Å", "structure": {"cell_A": [[0.0, 10.519, 0.0], [-10.806, 0.0, 0.0], [0.0, 0.0, 51.2]], "symbols": "Ge S S Ge Ge S S Ge Ge S S Ge Ge S S Ge Ge S S Ge Ge S S Ge Ge S S Ge Ge S S Ge Ge S S Ge Ge S S Ge Ge S S Ge Ge S S Ge Ge S S Ge Ge S S Ge Ge S S Ge Ge S S Ge Ge S S Ge Ge S S Ge Ge S S Ge Ge S S Ge Ge S S Ge Ge S S Ge Ge S S Ge Ge S S Ge Ge S S Ge Ge S S Ge Ge S S Ge Ge S S Ge Ge S S Ge Ge S S Ge Hg Pr Hg Pr Hg Pr Hg Pr Hg Pr Hg Pr Hg Pr Hg Pr Hg Pr Hg Pr Hg Pr Hg Pr Hg Pr Hg Pr Hg Pr Hg Pr Hg Pr Hg Pr Hg Pr Hg Pr Hg Pr Hg Pr Hg Pr Hg Pr Hg Pr Hg Pr Hg Pr Hg Pr Hg Pr Hg Pr Hg Pr Hg Pr", "substrate_atoms": 120, "positions_from_the_learned_potential_A": [[-4.5, 0.47, 6.55], [-6.3, 1.48, 7.82], [-4.5, 8.92, 7.83], [-6.31, 3.92, 8.3], [-6.3, 9.25, 9.42], [-4.5, 3.63, 9.88], [-6.3, 6.89, 10.01], [-4.5, 1.26, 10.61], [-4.5, 6.58, 11.6], [-6.3, 1.61, 12.2], [-4.5, 8.92, 12.31], [-6.3, 3.96, 12.86], [-6.3, 9.22, 13.9], [-4.5, 3.66, 14.45], [-6.3, 6.85, 14.51], [-4.5, 1.3, 15.06], [-4.5, 6.56, 16.11], [-6.3, 1.59, 16.66], [-4.5, 8.92, 16.72], [-6.3, 3.96, 17.26], [-6.3, 9.22, 18.31], [-4.5, 3.66, 18.86], [-6.3, 6.85, 18.92], [-4.5, 1.3, 19.47], [-4.5, 6.56, 20.52], [-6.3, 1.59, 21.06], [-4.5, 8.92, 21.13], [-6.3, 3.96, 21.67], [-6.3, 9.22, 22.72], [-4.49, 3.64, 23.29], [-6.33, 6.88, 23.4], [-4.48, 1.24, 23.87], [-4.55, 6.55, 24.97], [-6.09, 1.57, 25.63], [-4.55, 8.89, 25.6], [-5.2, 3.34, 26.87], [-6.34, 9.14, 27.21], [-5.06, 2.13, 29.02], [-6.6, 6.78, 27.46], [-5.63, 7.39, 30.14], [-0.89, 0.47, 6.55], [-2.69, 1.48, 7.82], [-0.9, 8.92, 7.83], [-2.7, 3.92, 8.3], [-2.7, 9.25, 9.42], [-0.9, 3.63, 9.88], [-2.7, 6.89, 10.01], [-0.89, 1.26, 10.61], [-0.9, 6.58, 11.6], [-2.69, 1.61, 12.2], [-0.9, 8.92, 12.31], [-2.7, 3.96, 12.86], [-2.7, 9.22, 13.9], [-0.9, 3.66, 14.45], [-2.7, 6.85, 14.51], [-0.9, 1.3, 15.06], [-0.9, 6.56, 16.11], [-2.7, 1.59, 16.66], [-0.9, 8.92, 16.72], [-2.7, 3.96, 17.26], [-2.7, 9.22, 18.31], [-0.9, 3.66, 18.86], [-2.7, 6.85, 18.92], [-0.9, 1.3, 19.47], [-0.9, 6.56, 20.52], [-2.7, 1.59, 21.06], [-0.9, 8.92, 21.13], [-2.7, 3.96, 21.67], [-2.7, 9.22, 22.72], [-0.87, 3.64, 23.27], [-2.76, 6.87, 23.37], [-0.88, 1.24, 23.77], [-0.94, 6.56, 24.95], [-2.64, 1.43, 25.4], [-0.99, 8.98, 25.59], [-2.72, 3.67, 26.17], [-2.78, 9.14, 27.24], [-1.29, 3.09, 28.25], [-2.63, 6.81, 27.75], [-0.58, 7.51, 28.64], [-8.1, 0.47, 6.55], [-9.9, 1.48, 7.82], [-8.1, 8.92, 7.83], [-9.91, 3.92, 8.3], [-9.9, 9.25, 9.42], [-8.11, 3.63, 9.88], [-9.9, 6.89, 10.01], [-8.1, 1.26, 10.61], [-8.1, 6.58, 11.6], [-9.9, 1.61, 12.2], [-8.1, 8.92, 12.31], [-9.91, 3.96, 12.86], [-9.91, 9.22, 13.9], [-8.1, 3.66, 14.45], [-9.91, 6.85, 14.51], [-8.1, 1.3, 15.06], [-8.1, 6.56, 16.11], [-9.91, 1.59, 16.66], [-8.1, 8.92, 16.72], [-9.91, 3.96, 17.26], [-9.91, 9.22, 18.31], [-8.1, 3.66, 18.86], [-9.91, 6.85, 18.92], [-8.1, 1.3, 19.47], [-8.1, 6.56, 20.52], [-9.91, 1.59, 21.06], [-8.1, 8.92, 21.13], [-9.91, 3.96, 21.67], [-9.91, 9.22, 22.72], [-8.11, 3.7, 23.34], [-9.96, 6.9, 23.34], [-7.99, 1.38, 23.98], [-8.17, 6.54, 24.97], [-9.93, 1.41, 25.48], [-8.18, 9.0, 25.65], [-10.31, 3.62, 26.62], [-10.02, 9.77, 26.98], [-8.62, 3.23, 28.35], [-9.98, 6.21, 27.47], [-8.31, 7.26, 28.95], [-5.19, 7.43, 44.65], [-7.89, 7.43, 42.79], [-5.18, 7.44, 40.77], [-7.89, 7.44, 38.73], [-5.19, 7.44, 36.77], [-7.92, 7.39, 34.91], [-5.05, 7.58, 32.88], [-8.02, 7.37, 31.82], [-5.19, 2.17, 44.65], [-7.89, 2.17, 42.79], [-5.18, 2.18, 40.77], [-7.89, 2.18, 38.73], [-5.19, 2.18, 36.77], [-7.94, 2.2, 34.89], [-5.33, 2.16, 32.74], [-7.89, 1.85, 30.67], [-2.48, 4.8, 44.65], [-5.18, 4.8, 42.79], [-2.48, 4.81, 40.77], [-5.19, 4.81, 38.73], [-2.49, 4.81, 36.77], [-5.14, 4.83, 34.44], [-2.35, 4.79, 32.64], [-6.29, 4.7, 29.32], [-10.59, 7.43, 44.65], [-2.48, 7.43, 42.79], [-10.58, 7.44, 40.77], [-2.49, 7.44, 38.73], [-10.59, 7.44, 36.77], [-2.47, 7.45, 34.83], [-0.22, 7.38, 32.6], [-2.8, 7.21, 30.61], [-2.48, 10.06, 44.65], [-5.18, 10.06, 42.79], [-2.48, 10.07, 40.77], [-5.19, 10.07, 38.73], [-2.49, 10.07, 36.77], [-5.05, 10.13, 34.65], [-2.45, 10.06, 32.26], [-5.32, 10.18, 30.35], [-10.59, 2.17, 44.65], [-2.48, 2.17, 42.79], [-10.58, 2.18, 40.77], [-2.49, 2.18, 38.73], [-10.59, 2.18, 36.77], [-2.47, 2.15, 34.69], [-10.68, 2.13, 32.33], [-2.67, 2.39, 30.6], [-7.89, 4.8, 44.65], [-10.59, 4.8, 42.79], [-7.88, 4.81, 40.77], [-10.59, 4.81, 38.73], [-7.89, 4.81, 36.77], [-10.53, 4.72, 34.46], [-7.85, 4.37, 32.52], [-10.35, 4.85, 29.99], [-7.89, 10.06, 44.65], [-10.59, 10.06, 42.79], [-7.88, 10.07, 40.77], [-10.59, 10.07, 38.73], [-7.89, 10.07, 36.77], [-10.66, 10.07, 34.43], [-7.76, 10.22, 32.9], [-10.41, 9.78, 30.16]], "relaxed_positions_A": [[-4.5, 0.47, 6.55], [-6.3, 1.48, 7.82], [-4.5, 8.92, 7.83], [-6.31, 3.92, 8.3], [-6.3, 9.25, 9.42], [-4.5, 3.63, 9.88], [-6.3, 6.89, 10.01], [-4.5, 1.26, 10.61], [-4.5, 6.58, 11.6], [-6.3, 1.61, 12.2], [-4.5, 8.92, 12.31], [-6.3, 3.96, 12.86], [-6.3, 9.22, 13.9], [-4.5, 3.66, 14.45], [-6.3, 6.85, 14.51], [-4.5, 1.3, 15.06], [-4.5, 6.56, 16.11], [-6.3, 1.59, 16.66], [-4.5, 8.92, 16.72], [-6.3, 3.96, 17.26], [-6.3, 9.22, 18.31], [-4.5, 3.66, 18.86], [-6.3, 6.85, 18.92], [-4.5, 1.3, 19.47], [-4.5, 6.56, 20.52], [-6.3, 1.59, 21.06], [-4.5, 8.92, 21.13], [-6.3, 3.96, 21.67], [-6.3, 9.22, 22.72], [-4.49, 3.64, 23.28], [-6.35, 6.86, 23.36], [-4.47, 1.25, 23.89], [-4.56, 6.59, 24.95], [-6.11, 1.61, 25.63], [-4.57, 8.96, 25.52], [-5.23, 3.36, 26.87], [-6.33, 9.11, 27.2], [-5.03, 2.21, 29.07], [-6.59, 6.75, 27.29], [-5.52, 7.46, 29.97], [-0.89, 0.47, 6.55], [-2.69, 1.48, 7.82], [-0.9, 8.92, 7.83], [-2.7, 3.92, 8.3], [-2.7, 9.25, 9.42], [-0.9, 3.63, 9.88], [-2.7, 6.89, 10.01], [-0.89, 1.26, 10.61], [-0.9, 6.58, 11.6], [-2.69, 1.61, 12.2], [-0.9, 8.92, 12.31], [-2.7, 3.96, 12.86], [-2.7, 9.22, 13.9], [-0.9, 3.66, 14.45], [-2.7, 6.85, 14.51], [-0.9, 1.3, 15.06], [-0.9, 6.56, 16.11], [-2.7, 1.59, 16.66], [-0.9, 8.92, 16.72], [-2.7, 3.96, 17.26], [-2.7, 9.22, 18.31], [-0.9, 3.66, 18.86], [-2.7, 6.85, 18.92], [-0.9, 1.3, 19.47], [-0.9, 6.56, 20.52], [-2.7, 1.59, 21.06], [-0.9, 8.92, 21.13], [-2.7, 3.96, 21.67], [-2.7, 9.22, 22.72], [-0.87, 3.64, 23.26], [-2.76, 6.87, 23.34], [-0.91, 1.25, 23.77], [-0.95, 6.56, 24.93], [-2.65, 1.52, 25.41], [-1.0, 9.02, 25.51], [-2.79, 3.79, 26.1], [-2.8, 9.15, 27.18], [-1.35, 3.35, 28.16], [-2.7, 6.83, 27.66], [-0.7, 7.46, 28.62], [-8.1, 0.47, 6.55], [-9.9, 1.48, 7.82], [-8.1, 8.92, 7.83], [-9.91, 3.92, 8.3], [-9.9, 9.25, 9.42], [-8.11, 3.63, 9.88], [-9.9, 6.89, 10.01], [-8.1, 1.26, 10.61], [-8.1, 6.58, 11.6], [-9.9, 1.61, 12.2], [-8.1, 8.92, 12.31], [-9.91, 3.96, 12.86], [-9.91, 9.22, 13.9], [-8.1, 3.66, 14.45], [-9.91, 6.85, 14.51], [-8.1, 1.3, 15.06], [-8.1, 6.56, 16.11], [-9.91, 1.59, 16.66], [-8.1, 8.92, 16.72], [-9.91, 3.96, 17.26], [-9.91, 9.22, 18.31], [-8.1, 3.66, 18.86], [-9.91, 6.85, 18.92], [-8.1, 1.3, 19.47], [-8.1, 6.56, 20.52], [-9.91, 1.59, 21.06], [-8.1, 8.92, 21.13], [-9.91, 3.96, 21.67], [-9.91, 9.22, 22.72], [-8.11, 3.68, 23.32], [-9.98, 6.9, 23.3], [-7.99, 1.37, 23.99], [-8.18, 6.55, 24.94], [-9.94, 1.43, 25.48], [-8.15, 9.03, 25.54], [-10.26, 3.76, 26.63], [-9.99, 9.83, 26.82], [-8.6, 3.26, 28.28], [-10.0, 6.31, 27.39], [-8.33, 7.32, 28.78], [-5.06, 7.38, 44.31], [-7.76, 7.38, 42.44], [-5.06, 7.39, 40.43], [-7.76, 7.39, 38.38], [-5.06, 7.39, 36.42], [-7.8, 7.39, 34.72], [-4.98, 7.62, 32.72], [-7.91, 7.29, 31.57], [-5.06, 2.12, 44.31], [-7.76, 2.12, 42.44], [-5.06, 2.13, 40.43], [-7.76, 2.13, 38.38], [-5.06, 2.13, 36.42], [-7.83, 2.13, 34.63], [-5.23, 2.06, 32.61], [-7.88, 1.83, 30.57], [-2.36, 4.75, 44.31], [-5.06, 4.75, 42.44], [-2.36, 4.76, 40.43], [-5.06, 4.76, 38.38], [-2.36, 4.76, 36.42], [-5.09, 4.79, 34.17], [-2.17, 4.62, 32.63], [-6.33, 4.76, 29.24], [-10.46, 7.38, 44.31], [-2.36, 7.38, 42.44], [-10.46, 7.39, 40.43], [-2.36, 7.39, 38.38], [-10.47, 7.39, 36.42], [-2.35, 7.41, 34.56], [-0.09, 7.35, 32.41], [-2.79, 6.82, 30.56], [-2.36, 10.01, 44.31], [-5.06, 10.01, 42.44], [-2.36, 10.02, 40.43], [-5.06, 10.02, 38.38], [-2.36, 10.02, 36.42], [-4.98, 10.1, 34.48], [-2.33, 9.83, 32.14], [-4.96, 10.17, 30.3], [-10.46, 2.12, 44.31], [-2.36, 2.12, 42.44], [-10.46, 2.13, 40.43], [-2.36, 2.13, 38.38], [-10.47, 2.13, 36.42], [-2.37, 2.03, 34.4], [-10.56, 2.17, 32.16], [-2.47, 2.34, 30.52], [-7.76, 4.75, 44.31], [-10.46, 4.75, 42.44], [-7.76, 4.76, 40.43], [-10.47, 4.76, 38.38], [-7.76, 4.76, 36.42], [-10.36, 4.74, 34.28], [-7.79, 4.32, 32.36], [-10.27, 4.87, 29.96], [-7.76, 10.01, 44.31], [-10.46, 10.01, 42.44], [-7.76, 10.02, 40.43], [-10.47, 10.02, 38.38], [-7.76, 10.02, 36.42], [-10.46, 10.03, 34.2], [-7.61, 10.13, 32.68], [-10.57, 9.76, 30.18]], "largest_force_eV_per_A": 0.064}, "notes_on_the_results": {"warnings": ["The joined cell has rearranged, moving an atom of S in GeS by 2.1 Å and an atom of Pr in PrHg by 1.8 Å, and another search could end elsewhere.", "The crystals have begun to react or mix, and the values include that. These atoms have lost at least half of their shortest bonds to their own crystal, and are bonded to the other: 2 S of GeS (from Ge to Pr) and 1 Ge of GeS (from S to Pr)."]}, "run_times": ["structure search with the learned potential PET-MAD and D3 (184 atoms): 589 s on 16 vCPUs (AMD EPYC).", "r²SCAN+rVV10 potentials and edges of a bulk crystal in our DFT code (8 atoms): 6 s on 16 vCPUs (Intel Xeon).", "HSE06 band edges of a bulk crystal in our DFT code (8 atoms): 6 s on 16 vCPUs (AMD EPYC).", "r²SCAN+rVV10 relaxation of a slab in our DFT code, 4 runs (64 to 184 atoms): 131 to 2,147 s each on 16 vCPUs (Intel Xeon).", "r²SCAN+rVV10 single point of a slab in our DFT code (184 atoms): 419 s on 60 vCPUs (Intel Xeon).", "r²SCAN+rVV10 single point of a slab in our DFT code, 3 runs (64 to 120 atoms): 143 to 311 s each on 16 vCPUs (AMD EPYC, Intel Xeon).", "r²SCAN+rVV10 relaxation of a slab in our DFT code (184 atoms): 6,149 s on 16 vCPUs (Intel Xeon).", "r²SCAN+rVV10 relaxation of a slab in our DFT code, 2 runs (184 atoms): 2,966 to 5,583 s each on 16 vCPUs (Intel Xeon).", "r²SCAN+rVV10 single point of a slab in our DFT code (184 atoms): 2,707 s on 60 vCPUs (Intel Xeon)."]}